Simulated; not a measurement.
{"material": "perovskite CaTiO₃ with 1 Na for Ca and 1 Ta for Ti in 8 formula units, with its cations in a quasi-random order, stress-free", "wanted": "its energy against competing phases", "series": ["perovskite ATiO₃ with 1 Na for A and 1 Ta for Ti in 8 formula units, with its cations in a quasi-random order, stress-free: A changes", "perovskite CaTiO₃ with 1 M for Ca and 1 Ta for Ti in 8 formula units, with its cations in a quasi-random order, stress-free: M changes", "perovskite CaTiO₃ with n times 1 Na for Ca and 1 Ta for Ti, with its cations in a quasi-random order, stress-free: the share changes", "perovskite CaTiO₃ with 1 Na for Ca and 1 M for Ti in 8 formula units, with its cations in a quasi-random order, stress-free: M changes", "perovskite CaTiO₃ with 1 Na for Ca in 8 formula units, made neutral, with its cations in a quasi-random order, stress-free: what makes it neutral changes"], "method": "Plane-wave PAW DFT in VASP 6.6.1 (a patched build, r10), at 0 K and without spin, in a neutral periodic cell, Ca₇NaTi₇TaO₂₄. It has a cutoff of 600 eV, mostly the GW potentials, a correction for Pulay stress, and 8 k-points, moved a quarter of a step off Γ. Its cations' order is the one in that cell whose pair correlations are nearest to a random alloy's. The learned potential PET-MAD searched for distortions from 34 shaken starts, and PBEsol relaxed its lowest 3 minima and went on from the lowest. Each functional relaxed the atoms and the lattice itself, and went on downhill wherever a vibration at Γ was unstable, alone or with a strain, whose stiffness was taken from the learned potential. So only distortions with this cell's period were tried. Each other phase has its own search and relaxations, in a cell and on a k-mesh of its own. HSE06's energies are for the r²SCAN+rVV10 structures, as PBEsol's on a fine k-mesh plus the hybrid's change from it on a coarse one.", "definitions": "A formula unit is that of the undoped host, CaTiO₃, with its share of any added or missing atoms. Energies have no zero-point or thermal part, and no surfaces. A cell's framework is the bonds of the cations on Ti's sites, up to 1.3 times each one's mean length. The cell counts as its phase while it keeps most of the ideal framework's bonds, gains few others, and keeps roughly its shape, so it may be tilted, distorted, or rebuilt around a dopant. Coordinations are Hoppe's effective ones. Other compounds of these elements, which weren't tried, may lie lower.", "known_errors": ["These energies have no check against measurements for such oxides.", "In four cases, finer k-meshes moved these energies by up to 1.5 meV per formula unit (6% of that difference), and HSE06's by up to 4 meV (1% of that one).", "A doped cell is one arrangement, and not an average over them. So the arrangement, and the cell's shape, can decide the sign of a change, and of a trend with the share.", "The learned potential slightly favours polar forms. Of the first 135 cells that were searched again from another seed, two ended lower, by 1 and 4 meV per formula unit. "], "a_formula_unit_could_split_into": {"perovskite CaTiO₃": 0.875, "perovskite NaTaO₃": 0.125}, "its energy over the compounds into which it could split, in meV per formula unit": {"r²SCAN+rVV10": 26.7, "PBEsol": 24.9, "LDA": 28.5, "HSE06": 21.0, "methods_agree_on_the_sign": "yes"}, "each_phase_in_r²SCAN+rVV10": {"perovskite": {"space_group": "P1", "a_b_c_A": [3.829, 3.814, 3.818], "volume_per_formula_unit_A3": 55.75, "mean_bond_A_and_coordination": {"Ca": [2.462, 7.7], "Na": [2.513, 7.3], "Ti": [1.951, 5.9], "Ta": [1.972, 6.0]}, "framework's_bonds": {"ideal": 48, "lost": 0, "new": 0}, "largest_shift_from_an_ideal_site_A": 0.5, "HSE06_gap_eV": 4.05}, "perovskite CaTiO₃": {"space_group": "Pnma", "a_b_c_A": [3.813, 3.813, 3.802], "volume_per_formula_unit_A3": 55.25, "mean_bond_A_and_coordination": {"Ca": [2.462, 7.7], "Ti": [1.953, 6.0]}, "framework's_bonds": {"ideal": 24, "lost": 0, "new": 0}, "largest_shift_from_an_ideal_site_A": 0.44, "HSE06_gap_eV": 3.97}, "perovskite NaTaO₃": {"space_group": "Pnma", "a_b_c_A": [3.866, 3.866, 3.871], "volume_per_formula_unit_A3": 57.84, "mean_bond_A_and_coordination": {"Na": [2.517, 7.7], "Ta": [1.979, 6.0]}, "framework's_bonds": {"ideal": 24, "lost": 0, "new": 0}, "largest_shift_from_an_ideal_site_A": 0.43, "HSE06_gap_eV": 4.28}}, "run_times": ["a search with the learned potential PET-MAD, 3 runs (20 to 40 atoms): 93 to 246 s each on 16 vCPUs (AMD EPYC).", "PBEsol relaxation in VASP, 4 runs (40 atoms): 318 to 492 s each on 32 vCPUs (AMD EPYC).", "PBEsol forces on displaced atoms in VASP, 13 runs (40 atoms): 1,078 to 2,271 s each on 32 vCPUs (AMD EPYC, Intel Xeon).", "r²SCAN+rVV10 relaxation in VASP (40 atoms): 1,209 s on 32 vCPUs (AMD EPYC).", "PBEsol permittivity and Born charges by perturbation theory in VASP, 2 runs (40 atoms): 2,325 to 2,462 s each on 32 vCPUs (Intel Xeon).", "r²SCAN+rVV10 forces on displaced atoms in VASP, 12 runs (40 atoms): 711 to 1,378 s each on 32 vCPUs (AMD EPYC, Intel Xeon).", "r²SCAN+rVV10 forces on a crystal that slides across the grid in VASP, 4 runs (20 to 40 atoms): 260 to 1,972 s each on 16 vCPUs (AMD EPYC, Intel Xeon).", "r²SCAN+rVV10 relaxation under constant forces in VASP, 5 runs (40 atoms): 1,059 to 1,657 s each on 32 vCPUs (AMD EPYC, Intel Xeon).", "r²SCAN+rVV10 levels on a fine mesh in VASP (40 atoms): 569 s on 32 vCPUs (Intel Xeon).", "PBEsol relaxation under constant forces in VASP, 2 runs (40 atoms): 751 to 760 s each on 32 vCPUs (AMD EPYC).", "PBEsol levels on a fine mesh in VASP, 2 runs (40 atoms): 311 to 377 s each on 32 vCPUs (Intel Xeon).", "LDA relaxation in VASP (40 atoms): 898 s on 32 vCPUs (AMD EPYC).", "LDA forces on displaced atoms in VASP, 5 runs (40 atoms): 211 to 1,214 s each on 32 vCPUs (AMD EPYC, Intel Xeon).", "LDA permittivity and Born charges by perturbation theory in VASP (40 atoms): 1,811 s on 32 vCPUs (Intel Xeon).", "LDA relaxation under constant forces in VASP, 2 runs (40 atoms): 383 to 506 s each on 32 vCPUs (AMD EPYC, Intel Xeon).", "LDA levels on a fine mesh in VASP (40 atoms): 406 s on 32 vCPUs (AMD EPYC).", "HSE06 single point in VASP, 3 runs (20 to 40 atoms): 455 to 2,034 s each on 32 vCPUs (AMD EPYC, Intel Xeon).", "dielectric-dependent hybrid single point in VASP (40 atoms): 1,189 s on 32 vCPUs (Intel Xeon).", "PBEsol relaxation in VASP, 5 runs (20 atoms): 74 to 219 s each on 16 vCPUs (AMD EPYC, Intel Xeon).", "PBEsol forces on displaced atoms in VASP, 4 runs (20 atoms): 404 to 636 s each on 16 vCPUs (AMD EPYC, Intel Xeon).", "r²SCAN+rVV10 relaxation in VASP, 2 runs (20 atoms): 630 to 1,005 s each on 16 vCPUs (AMD EPYC).", "PBEsol permittivity and Born charges by perturbation theory in VASP, 2 runs (20 atoms): 524 to 872 s each on 16 vCPUs (AMD EPYC).", "r²SCAN+rVV10 forces on displaced atoms in VASP, 6 runs (20 atoms): 498 to 1,066 s each on 16 vCPUs (AMD EPYC, Intel Xeon).", "LDA relaxation in VASP, 2 runs (20 atoms): 141 to 160 s each on 16 vCPUs (AMD EPYC).", "LDA forces on displaced atoms in VASP, 3 runs (20 atoms): 151 to 623 s each on 16 vCPUs (AMD EPYC).", "PBEsol levels on a fine mesh in VASP, 2 runs (20 atoms): 107 to 158 s each on 16 vCPUs (AMD EPYC, Intel Xeon)."]}